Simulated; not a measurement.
{"subject": "a clean grain boundary", "material": "TaN (WC type)", "boundary": "Σ7 (21-30) twin boundary", "method": "Plane-wave PAW DFT in our DFT code, at 0 K, without vibrations or spin–orbit coupling. The cell is a periodic bicrystal of 52 atoms, with two equivalent boundaries about 13 Å apart. r²SCAN relaxed its atoms (to 0.01 eV/Å, from a shaken start in place of the program's test for saddles) and its third vector, with the other two held at r²SCAN's bulk lattice. The boundary's energy is the bicrystal's excess over the perfect crystal, on the same k-points in the plane. The work of separation is the energy to part one boundary into two faces in the same repeat, so it has no plastic work and no larger reconstruction. The faces are as the cut leaves them, and may keep part of the boundary. r²SCAN relaxed the faces on a coarser mesh, and their energy is on the bicrystal's. The values in PBEsol and RPBE are single points on r²SCAN's structures, scaled evenly to each method's own bulk volume. The bicrystal's mesh has 156 k-points, a Gaussian smearing of 0.15 eV is extrapolated to none, and the smooth cutoff's middle is 510 eV in r²SCAN, 480 eV in PBEsol and 480 eV in RPBE. The search for lower electronic states was on for these energies.", "search": "Potentials only proposed the structures. 1,916 trials, many with annealing, varied the grains' slide and the boundary's number of atoms, in repeats of up to 4 coincidence cells, at the crystal's own composition. Most ran on the learned potential NEP89, and the learned potential PET-MAD ranked the best. The first two searches, which were independent, ended on the same energy. r²SCAN relaxed 5 candidates, and this is the lowest that ended soundly, or the simplest within 0.003 J/m² plus 0.7% of it. The cut is the weakest that the potential found among 29 flat and wavy ones.", "lab_check": "Our energies of conducting compounds' boundaries have no lab check, as we found no usable measurement.", "our_tests": "These are of samples from all our crystals. Of 62 boundaries searched again, about three times as long and from other seeds, 4 fell by 3 to 5% in energy and no other by over 1%. In 30, grains 1.7 times as thick changed the energy by 1.3% on average (at most 6.5%), and the excess volume by 0.03 Å (10% of its mean). Relaxing 13 again, with no symmetry and the program's own tolerances and test for saddles, left 12 within 0.5%, while one grain of the other transformed. On six, VASP's r²SCAN was within 3% of our DFT code's in the work of separation, and in the energy within 4%, or 0.003 J/m² for a twin of 0.02.", "doubts": ["Its work of separation is an upper bound, as a larger repeat or a further search may find a weaker cut.", "Some of these results are doubtful; see the notes after them."], "geometry": {"relation": "The upper grain is the lower one turned by 180° about the boundary's normal.", "disorientation_deg": 38.2, "lower_grain's_directions": {"x": "[0001]", "y": "[4-510]"}, "r²SCAN_lattice_constants_A": [2.937, 2.937, 2.885], "in_series": ["twins by 180° on planes through [0001], at 21.8° (twice the plane's angle to (11-20))", "twins by 180° about the boundary's normal"]}, "boundary_energy_J_m2": {"r²SCAN": 2.008, "PBEsol": 2.122, "RPBE": 1.571}, "work_of_separation_J_m2": {"r²SCAN": 4.87, "PBEsol": 5.13, "RPBE": 4.1}, "agreement": "The methods agree on the sign of the boundary's energy, and span 27% of r²SCAN's value. The methods agree on the sign of the work of separation, and span 21% of r²SCAN's value.", "r²SCAN_form": {"about": "A bond joins unlike atoms within 2.78 Å, so any between like atoms go uncounted. An atom is disturbed if its nearest shells, of twelve or more atoms, lie, as a root mean square, over a tenth of the shortest bond from their places in either grain. A hole's radius is the distance from its middle to the nearest nucleus. Counts are for one boundary.", "excess_volume_A3_per_A2": 0.55, "repeat_in_coincidence_cells": 1, "repeat's_area_A2": 22.4, "the_boundary's_plane_is": "no mirror or glide plane", "disturbed_atoms_per_nm2": 75.9, "net_bonds_missing_per_nm2": 31.2, "bonds_cut_in_separation_per_nm2": 13.4, "shortest_distances_A": {"bicrystal": {"N–N": 2.54, "N–Ta": 1.96, "Ta–Ta": 2.88}, "bulk": {"N–N": 2.88, "N–Ta": 2.23, "Ta–Ta": 2.88}}, "roomiest_hole's_radius_A": {"bicrystal": 2.34, "bulk": 1.84}}, "r²SCAN_sites": {"about": "The 12 most disturbed of the boundary's unlike sites, and then the bulk's.", "columns": ["element", "height_over_the_boundary_A", "in_each_repeat", "bonds", "shortest_bond_A", "mean_bond_A", "voronoi_volume_A3", "bader_charge_e"], "rows": [["Ta", 1.42, 1, 2, 1.96, 2.01, 17.0, 0.9], ["Ta", -1.6, 1, 5, 2.0, 2.2, 12.5, 1.81], ["Ta", 0.33, 1, 5, 2.06, 2.13, 12.7, 1.69], ["N", -0.99, 1, 5, 2.08, 2.15, 10.3, -1.62], ["N", 1.13, 1, 5, 1.96, 2.23, 11.7, -1.61], ["Ta", -0.95, 1, 4, 2.11, 2.13, 14.1, 1.21], ["N", -1.36, 1, 5, 2.06, 2.12, 10.1, -1.68], ["N", 2.4, 1, 5, 2.08, 2.13, 11.6, -1.68], ["N", -2.26, 1, 5, 2.0, 2.11, 10.5, -1.71], ["N", 3.29, 1, 5, 2.06, 2.14, 11.2, -1.72], ["Ta", 2.55, 1, 6, 2.12, 2.17, 10.5, 1.78], ["N", -3.28, 1, 5, 2.06, 2.13, 10.6, -1.68], ["Ta", "bulk", null, 6, 2.23, 2.23, 10.8, 1.66], ["N", "bulk", null, 6, 2.23, 2.23, 10.8, -1.66]]}, "r²SCAN_other_forms": [{"repeat_in_coincidence_cells": 1, "boundary_energy_J_m2": 2.011, "excess_volume_A3_per_A2": 0.18}, {"repeat_in_coincidence_cells": 1, "boundary_energy_J_m2": 2.022, "excess_volume_A3_per_A2": 0.25}], "r²SCAN_structure": {"about": "The relaxed bicrystal, in Cartesian Å. One boundary lies at z = 13.04, and the other at about 0.", "cell": [[2.885, 0.0, 0.0], [0.0, 7.769, 0.0], [0.0, 0.0, 26.08]], "atoms": ["Ta 1.44 2.83 0.33", "N 1.44 4.85 1.13", "Ta 1.44 6.79 1.42", "N 1.44 2.61 2.40", "Ta 0.00 4.20 2.55", "N 1.44 7.65 3.29", "Ta 0.00 1.47 3.48", "N 1.44 4.83 4.15", "Ta 0.00 6.49 4.43", "N 1.44 2.03 5.10", "Ta 0.00 3.71 5.43", "N 1.44 7.03 6.05", "Ta 0.00 0.93 6.38", "N 1.44 4.26 7.02", "Ta 0.00 5.93 7.34", "N 1.44 1.50 7.98", "Ta 0.00 3.16 8.33", "N 1.44 6.48 8.93", "Ta 0.00 0.38 9.26", "N 1.44 3.81 9.76", "Ta 0.00 5.35 10.27", "N 1.44 0.72 10.78", "Ta 1.44 2.61 11.44", "N 1.44 6.12 11.68", "N 0.00 3.99 12.05", "Ta 0.00 7.61 12.09", "Ta 1.44 4.94 13.37", "N 1.44 2.91 14.17", "Ta 1.44 0.98 14.46", "N 1.44 5.16 15.44", "Ta 0.00 3.57 15.59", "N 1.44 0.12 16.33", "Ta 0.00 6.30 16.52", "N 1.44 2.94 17.19", "Ta 0.00 1.28 17.47", "N 1.44 5.74 18.14", "Ta 0.00 4.06 18.47", "N 1.44 0.74 19.09", "Ta 0.00 6.84 19.42", "N 1.44 3.51 20.06", "Ta 0.00 1.84 20.38", "N 1.44 6.27 21.03", "Ta 0.00 4.61 21.37", "N 1.44 1.29 21.97", "Ta 0.00 7.39 22.30", "N 1.44 3.96 22.80", "Ta 0.00 2.42 23.31", "N 1.44 7.05 23.82", "Ta 1.44 5.16 24.48", "N 1.44 1.65 24.72", "N 0.00 3.78 25.09", "Ta 0.00 0.16 25.13"]}, "notes_on_the_results": {"doubts": ["Few or none of the search's random starts led straight to this form, so a lower one may well exist.", "In r²SCAN, PBEsol and RPBE the cleaved cell is spin-polarised."]}, "run_times": ["search for the boundary's low forms, on the learned potential NEP89 (in LAMMPS) and the learned potential PET-MAD, 2 runs: 1,216 to 1,295 s each on 16 vCPUs (AMD EPYC).", "r²SCAN relaxation of the bulk, in our DFT code (2 atoms): 33 s on 16 vCPUs (AMD EPYC).", "r²SCAN relaxation of one form of the boundary, with single points of it and of the perfect crystal, in our DFT code, 5 runs (52 to 104 atoms): 186 to 305 s each on 16 vCPUs (AMD EPYC).", "choice of the supercell (208 atoms): 1 s on 16 vCPUs (AMD EPYC).", "r²SCAN relaxation of the boundary's supercell, in our DFT code, 2 runs (208 atoms): 154 to 330 s each on 16 vCPUs (AMD EPYC).", "search for the weakest cut, on the learned potential PET-MAD (52 atoms): 78 s on 16 vCPUs (AMD EPYC).", "r²SCAN relaxation and single point of the cleaved cell, in our DFT code (52 atoms): 1,621 s on 16 vCPUs (AMD EPYC).", "r²SCAN single points of the bicrystal and the perfect crystal, in our DFT code, 3 runs (52 atoms): 381 to 442 s each on 16 vCPUs (AMD EPYC).", "PBEsol relaxation of the bulk, in our DFT code (2 atoms): 27 s on 16 vCPUs (AMD EPYC).", "PBEsol single points of the bicrystal and the perfect crystal, in our DFT code (52 atoms): 229 s on 16 vCPUs (AMD EPYC).", "PBEsol single point of the cleaved cell, in our DFT code (52 atoms): 714 s on 16 vCPUs (AMD EPYC).", "RPBE relaxation of the bulk, in our DFT code (2 atoms): 26 s on 16 vCPUs (AMD EPYC).", "RPBE single points of the bicrystal and the perfect crystal, in our DFT code (52 atoms): 243 s on 16 vCPUs (AMD EPYC).", "RPBE single point of the cleaved cell, in our DFT code (52 atoms): 316 s on 16 vCPUs (AMD EPYC)."]}